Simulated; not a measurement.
{"series": "Thermal ALD on Ir(100) with SiH4", "what_changes": "the metal's precursor", "about": "These values are gathered from the members' own records, and the series may have further members that aren't given here. A pair of members is compared in the methods that have both. The methods disagree on it if two put it in opposite orders, each by more than any stated margin, and it's otherwise too close to tell if one is within that margin. Signs are counted likewise. A percentage is null where the mean size is within the margin. Agreement between methods doesn't show that they're right.", "quantities": [{"quantity": "the lowest temperature at which one dose of the precursor by itself leaves a C atom a nm² in broken ligands, in K", "methods_and_checks": ["Our own mean-field simulations of thermal ALD on one face of the film, every 25 °C from 50 to 650 °C, with rate constants from plane-wave DFT: rev-vdW-DF2's structures and vibrations, and each functional's single points. Doses are 10 Pa of the precursor for 2 s and 100 Pa of each co-reactant for 10 s. optB88-vdW is close kin to rev-vdW-DF2, and RPBE has no dispersion, which can give a molecule a false barrier to landing. The model has only the film's own surface and buries free carbon only where a quantity says so, so it can miss the decomposition that ends a real window. It assumes that by-products never return, so that an uphill cycle can run, that a dose of Si or B limits itself, and that just one layer of a compound film can react in a cycle, and mixes freely. It also assumes that H and a co-reactant's own species don't crowd the precursor's, though in DFT's layers they do. Many windows rest on that, so a note gives rev-vdW-DF2's value with shared crowding where it differs. Each cycle has its own list of steps, whose choice can change a carbon-bearing precursor's growth hundreds of times, and decide whether there is any. A full layer can jam, since a step's products need their whole size in it, which can give a false lack of growth. Growth can be very sensitive to those sizes: making one residue 7% smaller cut one cycle's a hundredfold, and giving fragments that differ only in H their own sizes, in place of one, moved some onsets by over 200 K, in several functionals alike. Growth counts as the film's where it's near its composition, the precursor doesn't go on depositing with its residues, and no one foreign solid stays favoured, with over one atom a nm² of its foreign elements on the face, through all the doses (in unlimited growth, the precursor's) of the last cycle, or of most of the last ones where they swing. One usually is after some dose, so a real film may be impure. Growth doesn't count as self-limited where a longer dose of the precursor, or of a co-reactant with Al or Zn, was found to raise the deposit steeply, to several layers. All four functionals put every checked deposition from a halide, a carbonyl or RuO4 too far uphill, by about half of its enthalpy's mean size, so a lack of growth, or etching, may be false even where they agree. This model missed our pass mark against published processes (70% of each outcome right, and temperatures within 50 K, better than guessing their median and 75% in order). So did an earlier version, whose cases guided its changes. It ran at its own doses, on flat faces, and is fitted to no case, but wasn't built blind to any. Growth counted, self-limited or not, at any temperature that the paper tried, unless one foreign solid stayed favoured. The figures are rev-vdW-DF2's. Its new cases are too few for a pass. Of 6 processes that grew the metal, it grew it in 3, but all of those are just old cases with one more dose. In 6 that grew an oxide or a nitride, it grew no metal, but nothing else either. For 7 precursors, its temperatures of decomposition were a mean 219 K from the published ones (42% of the absolute temperature; +162 K with its sign), or 120 K (23%; +40 K) if their carbon can become graphite, against 85 K for guessing their median. Many of the published ones are only upper bounds, and one is disputed. On the old cases, which are no test of the changes, it grew the metal in 19 of the 24 that did (RPBE in 4, and rev-vdW-DF2 in 2 if every adsorbate crowds every other), and wrongly in 3 of the 11 that didn't. It was off by 78 K (16%; +58 K) in 18 lowest reported temperatures of growth, against 47 K for guessing, and by 267 K (50%; +255 K) in 8 of decomposition, or 126 K (24%; +37 K) with graphite, against 86 K. Temperatures outside 50 to 650 °C count as those ends, and without graphite 9 of the 15 precursors didn't decompose below 650 °C. Most of the processes that grew the metal burn the ligands of Ru, Rh or Ir, and none confirms the model's growth from a chloride, or of a silicide or an aluminide. The model also missed our pass mark on published processes for Co, Cu, Ni, Pt, W and four nitrides, with no silicide or aluminide among them. They were listed beforehand, but the model was then changed after runs on closely related cycles, and a few weren't calculated. In rev-vdW-DF2 it grew the metal in 13 of 15 that did (7 if every adsorbate crowds every other, and 4 in RPBE), though two of those were only a Cu precursor's own decomposition. The count stayed at 13 until more of nitrogen's steps were added, which made it 14, but that came after these results had been seen, so the gain is no test. It grew the metal in just 2 of 12 more that had been set aside as poorer tests. It grew a conducting nitride in 2 of 10 that did, and only from 450 °C. Of 28 that gave an oxide, another nitride or nothing, it wrongly grew the conductor in 11 (4 with that crowding), and nothing in 14. With O₂ or O₃ as the only co-reactant, all 12 processes of Co, Cu, Ni and W really gave oxides, but it gave the metal in 7. It was off by a mean 122 K (23% of the absolute temperature; +89 K with its sign) in 11 lowest reported temperatures of growth, most of all on the nitrides, against 79 K for guessing their median. In 11 temperatures of decomposition, many only bounds and none on Cu or Ni, it was off by 264 K (51%; +264 K), or 135 K (26%; +84 K) with graphite, against 66 K. Those figures count as 650 °C the 2 that didn't grow below that, and the 7 that didn't decompose (1 with graphite)."], "members": [{"member": "Ir(C2H4)2(acac)", "note": "Perhaps lower in rev-vdW-DF2, r²SCAN+rVV10, optB88-vdW and RPBE. As the precursor lands, a ligand already lets go of much of its hold on the metal, so its binding includes that, and its first barriers aren't those of the whole molecule. Whether a search finds such a form is partly chance, and can make similar precursors' binding differ by over 2 eV. The precursor's carbon has no sink in the model's main runs, so any that stays shuts the face, and limits the growth by assumption. A lack of deposition by the precursor alone, or a window's upper end, is therefore no sign that it's stable. In the other limit, if its carbon can also become graphite with no barrier, which may be too easy, the precursor alone first goes on depositing at 175 °C in rev-vdW-DF2. Only bare C atoms and chains become graphite, so any other fragments can jam the face, and delay that by over 100 K.", "rev-vdW-DF2": 323.0, "r²SCAN+rVV10": 323.0, "optB88-vdW": 323.0, "RPBE": 323.0}, {"member": "Ir(acac)(CO)2", "note": "Perhaps lower in rev-vdW-DF2, r²SCAN+rVV10, optB88-vdW and RPBE. The precursor's carbon has no sink in the model's main runs, so any that stays shuts the face, and limits the growth by assumption. A lack of deposition by the precursor alone, or a window's upper end, is therefore no sign that it's stable. In the other limit, if its carbon can also become graphite with no barrier, which may be too easy, the precursor alone first goes on depositing at 175 °C in rev-vdW-DF2. Only bare C atoms and chains become graphite, so any other fragments can jam the face, and delay that by over 100 K.", "rev-vdW-DF2": 323.0, "r²SCAN+rVV10": 323.0, "optB88-vdW": 323.0, "RPBE": 323.0}, {"member": "Ir(acac)3", "note": "None up to 923 K in RPBE. Perhaps lower in rev-vdW-DF2, r²SCAN+rVV10 and optB88-vdW. The precursor's carbon has no sink in the model's main runs, so any that stays shuts the face, and limits the growth by assumption. A lack of deposition by the precursor alone, or a window's upper end, is therefore no sign that it's stable. In the other limit, if its carbon can also become graphite with no barrier, which may be too easy, the precursor alone first goes on depositing at 250 °C in rev-vdW-DF2. Only bare C atoms and chains become graphite, so any other fragments can jam the face, and delay that by over 100 K. Near or below the simulated amounts of C*, DFT's layers rebuild the face or react, so their saturation is unsure, and a real face may go on reacting.", "rev-vdW-DF2": 323.0, "r²SCAN+rVV10": 323.0, "optB88-vdW": 323.0}, {"member": "Ir(hfac)(CO)2", "note": "Perhaps lower in rev-vdW-DF2, r²SCAN+rVV10, optB88-vdW and RPBE. The precursor's carbon has no sink in the model's main runs, so any that stays shuts the face, and limits the growth by assumption. A lack of deposition by the precursor alone, or a window's upper end, is therefore no sign that it's stable. In the other limit, if its carbon can also become graphite with no barrier, which may be too easy, the precursor alone still stops up to 650 °C in rev-vdW-DF2. Other residues, or fragments that don't reach bare C, can still shut the face, so that is no sign of stability either.", "rev-vdW-DF2": 323.0, "r²SCAN+rVV10": 323.0, "optB88-vdW": 323.0, "RPBE": 323.0}], "agreement": {"margin": 25.0, "all methods but RPBE": {"on_each_member's_sign": {"agree": 4, "disagree": 0}, "on_each_pair's_order": {"agree": 0, "disagree": 0, "too_close_to_tell": 6}}, "all methods": {"on_each_member's_sign": {"agree": 4, "disagree": 0}, "on_each_pair's_order": {"agree": 0, "disagree": 0, "too_close_to_tell": 6}}, "r²SCAN+rVV10 against rev-vdW-DF2": {"on_each_member's_sign": {"agree": 4, "disagree": 0}, "on_each_pair's_order": {"agree": 0, "disagree": 0, "too_close_to_tell": 6}, "mean_difference": 0.0, "mean_absolute_difference_as_percent_of_the_mean_size": 0.0, "mean_absolute_difference_in_changes_between_members_as_percent_of_their_mean_size": null}, "optB88-vdW against rev-vdW-DF2": {"on_each_member's_sign": {"agree": 4, "disagree": 0}, "on_each_pair's_order": {"agree": 0, "disagree": 0, "too_close_to_tell": 6}, "mean_difference": 0.0, "mean_absolute_difference_as_percent_of_the_mean_size": 0.0, "mean_absolute_difference_in_changes_between_members_as_percent_of_their_mean_size": null}, "RPBE against rev-vdW-DF2": {"on_each_member's_sign": {"agree": 3, "disagree": 0}, "on_each_pair's_order": {"agree": 0, "disagree": 0, "too_close_to_tell": 3}, "mean_difference": 0.0, "mean_absolute_difference_as_percent_of_the_mean_size": 0.0, "mean_absolute_difference_in_changes_between_members_as_percent_of_their_mean_size": null}}}, {"quantity": "the lowest temperature at which the precursor by itself goes on depositing if its carbon can also become graphite with no barrier, in K", "methods_and_checks": ["Our own mean-field simulations of thermal ALD on one face of the film, every 25 °C from 50 to 650 °C, with rate constants from plane-wave DFT: rev-vdW-DF2's structures and vibrations, and each functional's single points. Doses are 10 Pa of the precursor for 2 s and 100 Pa of each co-reactant for 10 s. optB88-vdW is close kin to rev-vdW-DF2, and RPBE has no dispersion, which can give a molecule a false barrier to landing. The model has only the film's own surface and buries free carbon only where a quantity says so, so it can miss the decomposition that ends a real window. It assumes that by-products never return, so that an uphill cycle can run, that a dose of Si or B limits itself, and that just one layer of a compound film can react in a cycle, and mixes freely. It also assumes that H and a co-reactant's own species don't crowd the precursor's, though in DFT's layers they do. Many windows rest on that, so a note gives rev-vdW-DF2's value with shared crowding where it differs. Each cycle has its own list of steps, whose choice can change a carbon-bearing precursor's growth hundreds of times, and decide whether there is any. A full layer can jam, since a step's products need their whole size in it, which can give a false lack of growth. Growth can be very sensitive to those sizes: making one residue 7% smaller cut one cycle's a hundredfold, and giving fragments that differ only in H their own sizes, in place of one, moved some onsets by over 200 K, in several functionals alike. Growth counts as the film's where it's near its composition, the precursor doesn't go on depositing with its residues, and no one foreign solid stays favoured, with over one atom a nm² of its foreign elements on the face, through all the doses (in unlimited growth, the precursor's) of the last cycle, or of most of the last ones where they swing. One usually is after some dose, so a real film may be impure. Growth doesn't count as self-limited where a longer dose of the precursor, or of a co-reactant with Al or Zn, was found to raise the deposit steeply, to several layers. All four functionals put every checked deposition from a halide, a carbonyl or RuO4 too far uphill, by about half of its enthalpy's mean size, so a lack of growth, or etching, may be false even where they agree. This model missed our pass mark against published processes (70% of each outcome right, and temperatures within 50 K, better than guessing their median and 75% in order). So did an earlier version, whose cases guided its changes. It ran at its own doses, on flat faces, and is fitted to no case, but wasn't built blind to any. Growth counted, self-limited or not, at any temperature that the paper tried, unless one foreign solid stayed favoured. The figures are rev-vdW-DF2's. Its new cases are too few for a pass. Of 6 processes that grew the metal, it grew it in 3, but all of those are just old cases with one more dose. In 6 that grew an oxide or a nitride, it grew no metal, but nothing else either. For 7 precursors, its temperatures of decomposition were a mean 219 K from the published ones (42% of the absolute temperature; +162 K with its sign), or 120 K (23%; +40 K) if their carbon can become graphite, against 85 K for guessing their median. Many of the published ones are only upper bounds, and one is disputed. On the old cases, which are no test of the changes, it grew the metal in 19 of the 24 that did (RPBE in 4, and rev-vdW-DF2 in 2 if every adsorbate crowds every other), and wrongly in 3 of the 11 that didn't. It was off by 78 K (16%; +58 K) in 18 lowest reported temperatures of growth, against 47 K for guessing, and by 267 K (50%; +255 K) in 8 of decomposition, or 126 K (24%; +37 K) with graphite, against 86 K. Temperatures outside 50 to 650 °C count as those ends, and without graphite 9 of the 15 precursors didn't decompose below 650 °C. Most of the processes that grew the metal burn the ligands of Ru, Rh or Ir, and none confirms the model's growth from a chloride, or of a silicide or an aluminide. The model also missed our pass mark on published processes for Co, Cu, Ni, Pt, W and four nitrides, with no silicide or aluminide among them. They were listed beforehand, but the model was then changed after runs on closely related cycles, and a few weren't calculated. In rev-vdW-DF2 it grew the metal in 13 of 15 that did (7 if every adsorbate crowds every other, and 4 in RPBE), though two of those were only a Cu precursor's own decomposition. The count stayed at 13 until more of nitrogen's steps were added, which made it 14, but that came after these results had been seen, so the gain is no test. It grew the metal in just 2 of 12 more that had been set aside as poorer tests. It grew a conducting nitride in 2 of 10 that did, and only from 450 °C. Of 28 that gave an oxide, another nitride or nothing, it wrongly grew the conductor in 11 (4 with that crowding), and nothing in 14. With O₂ or O₃ as the only co-reactant, all 12 processes of Co, Cu, Ni and W really gave oxides, but it gave the metal in 7. It was off by a mean 122 K (23% of the absolute temperature; +89 K with its sign) in 11 lowest reported temperatures of growth, most of all on the nitrides, against 79 K for guessing their median. In 11 temperatures of decomposition, many only bounds and none on Cu or Ni, it was off by 264 K (51%; +264 K), or 135 K (26%; +84 K) with graphite, against 66 K. Those figures count as 650 °C the 2 that didn't grow below that, and the 7 that didn't decompose (1 with graphite)."], "members": [{"member": "Ir(C2H4)2(acac)", "note": "No temperature can be given in RPBE. With shared crowding, 473 K. As the precursor lands, a ligand already lets go of much of its hold on the metal, so its binding includes that, and its first barriers aren't those of the whole molecule. Whether a search finds such a form is partly chance, and can make similar precursors' binding differ by over 2 eV. The precursor's carbon has no sink in the model's main runs, so any that stays shuts the face, and limits the growth by assumption. A lack of deposition by the precursor alone, or a window's upper end, is therefore no sign that it's stable. In the other limit, if its carbon can also become graphite with no barrier, which may be too easy, the precursor alone first goes on depositing at 175 °C in rev-vdW-DF2. Only bare C atoms and chains become graphite, so any other fragments can jam the face, and delay that by over 100 K.", "rev-vdW-DF2": 448.0, "r²SCAN+rVV10": 448.0, "optB88-vdW": 448.0}, {"member": "Ir(acac)(CO)2", "note": "With shared crowding, 473 K. The precursor's carbon has no sink in the model's main runs, so any that stays shuts the face, and limits the growth by assumption. A lack of deposition by the precursor alone, or a window's upper end, is therefore no sign that it's stable. In the other limit, if its carbon can also become graphite with no barrier, which may be too easy, the precursor alone first goes on depositing at 175 °C in rev-vdW-DF2. Only bare C atoms and chains become graphite, so any other fragments can jam the face, and delay that by over 100 K.", "rev-vdW-DF2": 448.0, "r²SCAN+rVV10": 448.0, "optB88-vdW": 473.0, "RPBE": 448.0}, {"member": "Ir(acac)3", "note": "No temperature can be given in RPBE. With shared crowding, 498 K. The precursor's carbon has no sink in the model's main runs, so any that stays shuts the face, and limits the growth by assumption. A lack of deposition by the precursor alone, or a window's upper end, is therefore no sign that it's stable. In the other limit, if its carbon can also become graphite with no barrier, which may be too easy, the precursor alone first goes on depositing at 250 °C in rev-vdW-DF2. Only bare C atoms and chains become graphite, so any other fragments can jam the face, and delay that by over 100 K. Near or below the simulated amounts of C*, DFT's layers rebuild the face or react, so their saturation is unsure, and a real face may go on reacting.", "rev-vdW-DF2": 523.0, "r²SCAN+rVV10": 548.0, "optB88-vdW": 523.0}, {"member": "Ir(hfac)(CO)2", "note": "No temperature can be given in rev-vdW-DF2, r²SCAN+rVV10, optB88-vdW and RPBE. The precursor's carbon has no sink in the model's main runs, so any that stays shuts the face, and limits the growth by assumption. A lack of deposition by the precursor alone, or a window's upper end, is therefore no sign that it's stable. In the other limit, if its carbon can also become graphite with no barrier, which may be too easy, the precursor alone still stops up to 650 °C in rev-vdW-DF2. Other residues, or fragments that don't reach bare C, can still shut the face, so that is no sign of stability either."}], "agreement": {"margin": 25.0, "all methods but RPBE": {"on_each_member's_sign": {"agree": 3, "disagree": 0}, "on_each_pair's_order": {"agree": 2, "disagree": 0, "too_close_to_tell": 1}}, "all methods": {"on_each_member's_sign": {"agree": 3, "disagree": 0}, "on_each_pair's_order": {"agree": 2, "disagree": 0, "too_close_to_tell": 1}}, "r²SCAN+rVV10 against rev-vdW-DF2": {"on_each_member's_sign": {"agree": 3, "disagree": 0}, "on_each_pair's_order": {"agree": 2, "disagree": 0, "too_close_to_tell": 1}, "mean_difference": 8.33, "mean_absolute_difference_as_percent_of_the_mean_size": 1.8, "mean_absolute_difference_in_changes_between_members_as_percent_of_their_mean_size": 33.3}, "optB88-vdW against rev-vdW-DF2": {"on_each_member's_sign": {"agree": 3, "disagree": 0}, "on_each_pair's_order": {"agree": 2, "disagree": 0, "too_close_to_tell": 1}, "mean_difference": 8.33, "mean_absolute_difference_as_percent_of_the_mean_size": 1.8, "mean_absolute_difference_in_changes_between_members_as_percent_of_their_mean_size": 33.3}}}, {"quantity": "the width of the film's window of self-limited growth up to 400 °C, in K (25 for each temperature in it)", "methods_and_checks": ["Our own mean-field simulations of thermal ALD on one face of the film, every 25 °C from 50 to 650 °C, with rate constants from plane-wave DFT: rev-vdW-DF2's structures and vibrations, and each functional's single points. Doses are 10 Pa of the precursor for 2 s and 100 Pa of each co-reactant for 10 s. optB88-vdW is close kin to rev-vdW-DF2, and RPBE has no dispersion, which can give a molecule a false barrier to landing. The model has only the film's own surface and buries free carbon only where a quantity says so, so it can miss the decomposition that ends a real window. It assumes that by-products never return, so that an uphill cycle can run, that a dose of Si or B limits itself, and that just one layer of a compound film can react in a cycle, and mixes freely. It also assumes that H and a co-reactant's own species don't crowd the precursor's, though in DFT's layers they do. Many windows rest on that, so a note gives rev-vdW-DF2's value with shared crowding where it differs. Each cycle has its own list of steps, whose choice can change a carbon-bearing precursor's growth hundreds of times, and decide whether there is any. A full layer can jam, since a step's products need their whole size in it, which can give a false lack of growth. Growth can be very sensitive to those sizes: making one residue 7% smaller cut one cycle's a hundredfold, and giving fragments that differ only in H their own sizes, in place of one, moved some onsets by over 200 K, in several functionals alike. Growth counts as the film's where it's near its composition, the precursor doesn't go on depositing with its residues, and no one foreign solid stays favoured, with over one atom a nm² of its foreign elements on the face, through all the doses (in unlimited growth, the precursor's) of the last cycle, or of most of the last ones where they swing. One usually is after some dose, so a real film may be impure. Growth doesn't count as self-limited where a longer dose of the precursor, or of a co-reactant with Al or Zn, was found to raise the deposit steeply, to several layers. All four functionals put every checked deposition from a halide, a carbonyl or RuO4 too far uphill, by about half of its enthalpy's mean size, so a lack of growth, or etching, may be false even where they agree. This model missed our pass mark against published processes (70% of each outcome right, and temperatures within 50 K, better than guessing their median and 75% in order). So did an earlier version, whose cases guided its changes. It ran at its own doses, on flat faces, and is fitted to no case, but wasn't built blind to any. Growth counted, self-limited or not, at any temperature that the paper tried, unless one foreign solid stayed favoured. The figures are rev-vdW-DF2's. Its new cases are too few for a pass. Of 6 processes that grew the metal, it grew it in 3, but all of those are just old cases with one more dose. In 6 that grew an oxide or a nitride, it grew no metal, but nothing else either. For 7 precursors, its temperatures of decomposition were a mean 219 K from the published ones (42% of the absolute temperature; +162 K with its sign), or 120 K (23%; +40 K) if their carbon can become graphite, against 85 K for guessing their median. Many of the published ones are only upper bounds, and one is disputed. On the old cases, which are no test of the changes, it grew the metal in 19 of the 24 that did (RPBE in 4, and rev-vdW-DF2 in 2 if every adsorbate crowds every other), and wrongly in 3 of the 11 that didn't. It was off by 78 K (16%; +58 K) in 18 lowest reported temperatures of growth, against 47 K for guessing, and by 267 K (50%; +255 K) in 8 of decomposition, or 126 K (24%; +37 K) with graphite, against 86 K. Temperatures outside 50 to 650 °C count as those ends, and without graphite 9 of the 15 precursors didn't decompose below 650 °C. Most of the processes that grew the metal burn the ligands of Ru, Rh or Ir, and none confirms the model's growth from a chloride, or of a silicide or an aluminide. The model also missed our pass mark on published processes for Co, Cu, Ni, Pt, W and four nitrides, with no silicide or aluminide among them. They were listed beforehand, but the model was then changed after runs on closely related cycles, and a few weren't calculated. In rev-vdW-DF2 it grew the metal in 13 of 15 that did (7 if every adsorbate crowds every other, and 4 in RPBE), though two of those were only a Cu precursor's own decomposition. The count stayed at 13 until more of nitrogen's steps were added, which made it 14, but that came after these results had been seen, so the gain is no test. It grew the metal in just 2 of 12 more that had been set aside as poorer tests. It grew a conducting nitride in 2 of 10 that did, and only from 450 °C. Of 28 that gave an oxide, another nitride or nothing, it wrongly grew the conductor in 11 (4 with that crowding), and nothing in 14. With O₂ or O₃ as the only co-reactant, all 12 processes of Co, Cu, Ni and W really gave oxides, but it gave the metal in 7. It was off by a mean 122 K (23% of the absolute temperature; +89 K with its sign) in 11 lowest reported temperatures of growth, most of all on the nitrides, against 79 K for guessing their median. In 11 temperatures of decomposition, many only bounds and none on Cu or Ni, it was off by 264 K (51%; +264 K), or 135 K (26%; +84 K) with graphite, against 66 K. Those figures count as 650 °C the 2 that didn't grow below that, and the 7 that didn't decompose (1 with graphite)."], "members": [{"member": "Ir(C2H4)2(acac)", "note": "As the precursor lands, a ligand already lets go of much of its hold on the metal, so its binding includes that, and its first barriers aren't those of the whole molecule. Whether a search finds such a form is partly chance, and can make similar precursors' binding differ by over 2 eV. The precursor's carbon has no sink in the model's main runs, so any that stays shuts the face, and limits the growth by assumption. A lack of deposition by the precursor alone, or a window's upper end, is therefore no sign that it's stable. In the other limit, if its carbon can also become graphite with no barrier, which may be too easy, the precursor alone first goes on depositing at 175 °C in rev-vdW-DF2. Only bare C atoms and chains become graphite, so any other fragments can jam the face, and delay that by over 100 K.", "rev-vdW-DF2": 0.0, "r²SCAN+rVV10": 0.0, "optB88-vdW": 0.0, "RPBE": 0.0}, {"member": "Ir(acac)(CO)2", "note": "The precursor's carbon has no sink in the model's main runs, so any that stays shuts the face, and limits the growth by assumption. A lack of deposition by the precursor alone, or a window's upper end, is therefore no sign that it's stable. In the other limit, if its carbon can also become graphite with no barrier, which may be too easy, the precursor alone first goes on depositing at 175 °C in rev-vdW-DF2. Only bare C atoms and chains become graphite, so any other fragments can jam the face, and delay that by over 100 K.", "rev-vdW-DF2": 0.0, "r²SCAN+rVV10": 0.0, "optB88-vdW": 0.0, "RPBE": 0.0}, {"member": "Ir(acac)3", "note": "The precursor's carbon has no sink in the model's main runs, so any that stays shuts the face, and limits the growth by assumption. A lack of deposition by the precursor alone, or a window's upper end, is therefore no sign that it's stable. In the other limit, if its carbon can also become graphite with no barrier, which may be too easy, the precursor alone first goes on depositing at 250 °C in rev-vdW-DF2. Only bare C atoms and chains become graphite, so any other fragments can jam the face, and delay that by over 100 K. Near or below the simulated amounts of C*, DFT's layers rebuild the face or react, so their saturation is unsure, and a real face may go on reacting.", "rev-vdW-DF2": 0.0, "r²SCAN+rVV10": 0.0, "optB88-vdW": 0.0, "RPBE": 0.0}, {"member": "Ir(hfac)(CO)2", "note": "The precursor's carbon has no sink in the model's main runs, so any that stays shuts the face, and limits the growth by assumption. A lack of deposition by the precursor alone, or a window's upper end, is therefore no sign that it's stable. In the other limit, if its carbon can also become graphite with no barrier, which may be too easy, the precursor alone still stops up to 650 °C in rev-vdW-DF2. Other residues, or fragments that don't reach bare C, can still shut the face, so that is no sign of stability either.", "rev-vdW-DF2": 0.0, "r²SCAN+rVV10": 0.0, "optB88-vdW": 0.0, "RPBE": 0.0}, {"member": "IrF6", "note": "With shared crowding, 0 K. At 350 °C rev-vdW-DF2 favours solid IrF3 after IrF6, by 0.03 eV an atom; and Si after SiH4, by 2.86 eV an atom. The model keeps such atoms on top, for another dose to remove, so a real film may be less pure, or that solid. IrF4 or IrF5 leaves as fast as its vapour pressure in the model allows at 100 °C in rev-vdW-DF2; 50 °C in optB88-vdW. That rate is an upper bound, and the pressure can be several powers of ten off, so any etching, onset or end of growth there is unsure. Up to 400 °C the film is etched as IrF4 in only some functionals (300 to 400 °C in RPBE), so that may be their error.", "rev-vdW-DF2": 150.0, "r²SCAN+rVV10": 100.0, "optB88-vdW": 125.0, "RPBE": 25.0}], "agreement": {"margin": 25.0, "all methods but RPBE": {"on_each_member's_sign": {"agree": 1, "disagree": 0, "too_close_to_tell": 4}, "on_each_pair's_order": {"agree": 4, "disagree": 0, "too_close_to_tell": 6}}, "all methods": {"on_each_member's_sign": {"agree": 0, "disagree": 0, "too_close_to_tell": 5}, "on_each_pair's_order": {"agree": 0, "disagree": 0, "too_close_to_tell": 10}}, "r²SCAN+rVV10 against rev-vdW-DF2": {"on_each_member's_sign": {"agree": 1, "disagree": 0, "too_close_to_tell": 4}, "on_each_pair's_order": {"agree": 4, "disagree": 0, "too_close_to_tell": 6}, "mean_difference": -10.0, "mean_absolute_difference_as_percent_of_the_mean_size": 33.3, "mean_absolute_difference_in_changes_between_members_as_percent_of_their_mean_size": 33.3}, "optB88-vdW against rev-vdW-DF2": {"on_each_member's_sign": {"agree": 1, "disagree": 0, "too_close_to_tell": 4}, "on_each_pair's_order": {"agree": 4, "disagree": 0, "too_close_to_tell": 6}, "mean_difference": -5.0, "mean_absolute_difference_as_percent_of_the_mean_size": 16.7, "mean_absolute_difference_in_changes_between_members_as_percent_of_their_mean_size": 16.7}, "RPBE against rev-vdW-DF2": {"on_each_member's_sign": {"agree": 0, "disagree": 0, "too_close_to_tell": 5}, "on_each_pair's_order": {"agree": 0, "disagree": 0, "too_close_to_tell": 10}, "mean_difference": -25.0, "mean_absolute_difference_as_percent_of_the_mean_size": 83.3, "mean_absolute_difference_in_changes_between_members_as_percent_of_their_mean_size": 83.3}}}]}